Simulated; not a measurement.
{"fragment": "CO2", "formula": "CO2", "covered_by": "O*, about 16.7 a nm²", "face": "RuAl(100)", "about": "Part of a network of reactions for the thermal atomic layer deposition of RuAl on itself. The slab was cut from the crystal at rev-vdW-DF2's lattice (a = 2.993 Å), and is 8.8 Å thick, with its lowest 57% of atoms held and Al outermost. In rev-vdW-DF2 it had the lowest surface energy of 8 endings of 5 low-index faces that aren't polar, each in its smallest cell, at chemical potentials midway between those of the film's equilibria with its two neighbouring solids. In rev-vdW-DF2's tests of this slab with Cl, CO and an adatom, a finer k-mesh than the energies' moved an energy of adsorption by up to 0.02 eV (0.9%), a wider cell (where the site was the same) by 0.02 eV (0.9%), and more held layers by 0.02 eV (1.2%), where the percentages are of those energies' mean size.", "method": "Plane-wave PAW DFT. rev-vdW-DF2 made the structures and vibrations, from starts that learned potentials proposed, and r²SCAN+rVV10, optB88-vdW and RPBE are single points on those structures. optB88-vdW is close kin to rev-vdW-DF2, so their agreement shows little. RPBE has no dispersion, so it binds large fragments too weakly, to the slab and to each other. A star marks what is adsorbed. Energies are electronic, with no zero-point energy unless they say so. PET-MAD ran with D3 dispersion.", "no_result": "In DFT no start left it on the surface with the layer and the slab whole, and with no bond to a spectator that would count here as another species. That doesn't show that it can't bind.", "run_times": ["a search for a fragment's layers with the learned potential PET-MAD (109 atoms): 3,048 s on 16 vCPUs (AMD EPYC).", "anneals by molecular dynamics, and relaxations with a learned potential, and not DFT (102 atoms): 70 s on one shared H100.", "relaxations with a learned potential, and not DFT, 2 runs (102 to 105 atoms): 1 s each on one shared H100.", "rev-vdW-DF2 relaxation of a slab, 3 runs (102 to 105 atoms): 47 to 467 s each on 16 vCPUs (AMD EPYC, Intel Xeon).", "rev-vdW-DF2 single point on a slab, with a search for lower electronic states, 3 runs (102 atoms): 36 to 845 s each on 16 vCPUs (AMD EPYC, Intel Xeon).", "a search for a fragment's poses with the learned potential PET-MAD (87 atoms): 324 s on 16 vCPUs (AMD EPYC).", "a search for a fragment's poses among spectators with the learned potential PET-MAD (105 atoms): 1,282 s on 16 vCPUs (Intel Xeon).", "r²SCAN+rVV10 single point on a slab, with a search for lower electronic states (102 atoms): 321 s on 16 vCPUs (Intel Xeon).", "optB88-vdW single point on a slab, with a search for lower electronic states (102 atoms): 43 s on 16 vCPUs (AMD EPYC).", "RPBE single point on a slab, with a search for lower electronic states (102 atoms): 57 s on 16 vCPUs (AMD EPYC)."]}